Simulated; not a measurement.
{"material": "amorphous Si₄₁Y₃₇Sc₁₅Al₇ oxide", "family": "silicate, aluminate and oxynitride glasses", "design": {"Al": 7, "Mg": 0, "Sr": 0, "La": 0, "Y": 37, "Sc": 15, "Ta": 0, "Ti": 0, "nitrogen": 0}, "nominal_atomic_percent": {"Si": 15.16, "Y": 13.68, "Sc": 5.54, "Al": 2.59, "O": 63.03}, "method": "One small cell of this glass, which a learned potential quenched from the melt. r²SCAN in the DFT code relaxed the atoms without spin, in a cell whose volume the potential had set, and HSE06 was run on the result. A gap lies between a cell's highest filled and lowest empty levels at Γ, so tail and defect states count. The formation energy is from the elements' crystals and O₂ and N₂ molecules, with no correction. The quench is many orders of magnitude faster than any real melt's, and the glass has no hydrogen or pores, so a deposited film may be denser or lighter. This composition may crystallise or unmix when it is really melted.", "check_against_measurements": "None of these values has been checked against measurements.", "atoms_in_the_cell": {"Al": 3, "O": 51, "Sc": 4, "Si": 12, "Y": 11}, "shows_crystalline_order": false, "formation_energy_ev_per_atom": -3.361, "r2scan_gap_ev": 4.424, "hse06_gap_ev": 5.49, "relaxation": {"converged": true, "steps": 13, "energy_change_ev": -0.161, "largest_force_left_ev_per_angstrom": 0.023}, "structure_from_the_learned_potential": {"cubic_cell_side_angstrom": 10.204, "positions_angstrom": {"Al": [[8.784, 3.005, 0.701], [6.312, 8.53, 10.15], [4.162, 6.72, 9.159]], "O": [[8.854, 9.174, 2.157], [5.544, 1.495, 5.311], [2.658, 3.517, 9.096], [4.069, 1.287, 2.96], [5.894, 0.466, 7.8], [4.88, 6.864, 5.857], [3.055, 5.484, 2.883], [4.551, 8.834, 3.945], [0.027, 9.269, 10.141], [7.843, 4.999, 8.489], [4.666, 4.416, 5.062], [3.876, 9.292, 6.349], [9.951, 3.318, 9.506], [1.773, 2.718, 4.647], [2.685, 6.194, 8.321], [1.532, 5.766, 0.772], [0.536, 3.11, 7.067], [6.883, 0.533, 3.179], [2.417, 7.919, 1.934], [8.784, 1.591, 7.77], [1.974, 4.999, 6.09], [8.904, 6.509, 2.634], [7.004, 7.316, 0.995], [1.027, 1.043, 8.707], [2.271, 2.731, 1.42], [6.17, 6.261, 3.556], [1.73, 10.201, 3.312], [5.393, 9.339, 1.31], [4.965, 8.316, 9.01], [2.191, 8.939, 8.527], [0.781, 7.795, 4.913], [10.062, 9.13, 7.485], [7.578, 9.834, 10.057], [9.269, 6.462, 10.144], [9.453, 3.398, 2.286], [4.129, 6.467, 0.662], [7.124, 5.165, 5.594], [9.766, 4.321, 5.069], [7.96, 2.369, 4.924], [7.716, 7.692, 8.383], [6.59, 8.856, 5.56], [3.758, 1.791, 7.022], [10.066, 6.131, 7.824], [4.672, 3.335, 0.71], [9.418, 1.268, 1.009], [5.134, 5.399, 8.575], [6.014, 3.117, 7.52], [6.247, 3.006, 3.086], [7.65, 4.767, 1.064], [7.228, 2.496, 0.049], [3.798, 1.106, 10.04]], "Sc": [[1.173, 5.05, 9.254], [3.93, 9.997, 8.381], [3.575, 9.537, 2.281], [6.301, 4.197, 9.634]], "Si": [[10.183, 2.195, 8.309], [5.4, 1.749, 6.952], [8.651, 6.401, 8.604], [2.813, 6.35, 1.568], [0.753, 9.629, 8.724], [8.965, 9.945, 0.738], [8.24, 6.285, 1.174], [5.003, 8.468, 5.494], [5.698, 5.686, 5.001], [0.986, 3.839, 5.611], [3.262, 2.65, 0.128], [6.694, 1.806, 4.133]], "Y": [[5.868, 1.35, 1.258], [3.182, 0.804, 4.944], [1.416, 7.335, 6.796], [0.469, 8.111, 2.961], [8.116, 4.543, 3.552], [7.862, 9.62, 7.376], [0.745, 1.921, 2.664], [4.014, 3.642, 3.017], [8.196, 3.665, 6.736], [3.797, 4.359, 7.207], [6.782, 8.45, 3.066]]}}, "structure_relaxed_by_dft": {"cubic_cell_side_angstrom": 10.204, "positions_angstrom": {"Al": [[8.895, 2.828, 0.584], [6.258, 8.617, 0.002], [4.179, 6.721, 9.147]], "O": [[8.873, 9.177, 2.158], [5.518, 1.479, 5.306], [2.697, 3.522, 9.11], [4.059, 1.312, 2.967], [5.874, 0.46, 7.801], [4.887, 6.899, 5.884], [3.026, 5.529, 2.885], [4.537, 8.906, 3.983], [0.036, 9.168, 10.109], [7.843, 4.944, 8.552], [4.676, 4.476, 5.076], [3.858, 9.292, 6.372], [10.017, 3.252, 9.415], [1.849, 2.748, 4.583], [2.706, 6.169, 8.319], [1.545, 5.821, 0.764], [0.547, 2.984, 6.949], [6.906, 0.568, 3.192], [2.449, 7.955, 1.915], [8.788, 1.53, 7.756], [1.971, 4.981, 6.102], [8.897, 6.524, 2.645], [7.008, 7.457, 1.04], [1.051, 0.964, 8.655], [2.24, 2.733, 1.419], [6.156, 6.355, 3.6], [1.726, 10.202, 3.289], [5.388, 9.416, 1.36], [4.959, 8.351, 9.034], [2.21, 8.872, 8.54], [0.74, 7.781, 4.887], [10.075, 9.067, 7.455], [7.609, 9.82, 10.021], [9.205, 6.431, 10.185], [9.407, 3.394, 2.157], [4.159, 6.46, 0.649], [7.144, 5.181, 5.584], [9.804, 4.299, 4.988], [7.952, 2.381, 4.94], [7.748, 7.631, 8.317], [6.588, 8.886, 5.571], [3.745, 1.769, 7.037], [10.069, 6.059, 7.861], [4.655, 3.338, 0.752], [9.515, 1.18, 0.943], [5.164, 5.406, 8.58], [6.004, 3.121, 7.444], [6.224, 3.027, 3.126], [7.392, 4.931, 1.194], [7.253, 2.548, 0.089], [3.774, 1.106, 10.053]], "Sc": [[1.217, 5.039, 9.286], [3.891, 10.015, 8.382], [3.547, 9.583, 2.302], [6.301, 4.276, 9.777]], "Si": [[0.009, 2.119, 8.224], [5.383, 1.736, 6.947], [8.654, 6.347, 8.63], [2.842, 6.39, 1.56], [0.764, 9.55, 8.701], [8.998, 9.871, 0.708], [8.165, 6.344, 1.214], [5.002, 8.495, 5.522], [5.719, 5.735, 5.023], [1.01, 3.819, 5.569], [3.256, 2.651, 0.156], [6.68, 1.826, 4.16]], "Y": [[5.858, 1.43, 1.33], [3.187, 0.784, 4.922], [1.376, 7.247, 6.748], [0.485, 8.059, 2.927], [8.1, 4.543, 3.502], [7.858, 9.579, 7.406], [0.734, 1.938, 2.673], [3.975, 3.684, 3.079], [8.183, 3.677, 6.736], [3.832, 4.364, 7.229], [6.769, 8.511, 3.093]]}}, "run_times": ["a learned potential's quench at 7 K/ps in LAMMPS, 4 melts to a run, 4 runs (398 to 403 atoms): 3,812 to 3,840 s each on 4 vCPUs (AMD EPYC).", "a learned potential's quench of 6 small cells in LAMMPS (81 atoms): 192 s on 4 vCPUs (AMD EPYC).", "r²SCAN relaxation, 6 runs (79 to 81 atoms): 36 to 88 s each on 16 vCPUs (Intel Xeon).", "r²SCAN single point, 6 runs (79 to 81 atoms): 6 to 10 s each on 16 vCPUs (Intel Xeon).", "HSE06 single point, 6 runs (79 to 81 atoms): 19 to 45 s each on 16 vCPUs (Intel Xeon)."]}